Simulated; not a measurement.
{"formula": "Pd12Al3Bi", "space_group": "P4/mmm", "property": "orbital make-up of the electronic states", "method": {"name": "r²SCAN, with Löwdin's projections of the states", "program": "our DFT code", "known_error": "In our tests on 61 crystals, our DFT code and VASP agreed within 0.05 eV on a centre and 1 point on a share nine times in ten, but another choice of orbitals often changes a share by 10 to 60% of itself, and typically moves a centre by 0.1 eV, or by 0.3 for an early metal's d and 0.7 for a metal's p."}, "notes": ["Our DFT code projects the states on free atoms' orbitals, made orthogonal by Löwdin's method, and our own script averages over energy, so counts and shares are approximate.", "A shell's centre is the mean energy of the middle 80% of its filled states, over all its element's atoms, and its marks are the means around their 10% and 90% points. Its count includes its share of the bonds, so a formally empty shell has one too.", "Energies are from the Fermi level, and states are counted down to −12 eV, or −17 for Al 3p, Bi 6s and Bi 6p. A shell may have gaps between its marks, so its centre is a mean and needn't be a level. Weight in a distant band can pull a mark far out, and the centre too.", "Densities of states are of both spins, and are converged to about 5%, except beside narrow peaks and in dips. Those at the Fermi level are averaged over about 0.1 eV, so beside a steep edge they take in its tail.", "The rest of the states lies in shells that aren't named, such as most elements' outer s, or in no orbital, as between the atoms. Most metals' empty p shells aren't projected on, so their neighbours' counts and shares take in part of that weight.", "These states are calculated without spin–orbit coupling, which would split Bi 6p."], "values": {"filled_shells": {"Pd 4d": {"electrons_per_atom": 9.3, "centre_eV": -2.81, "lower_mark_eV": -4.8, "upper_mark_eV": -0.9}, "Al 3p": {"electrons_per_atom": 1.9, "centre_eV": -3.91, "lower_mark_eV": -5.9, "upper_mark_eV": -1.3}, "Bi 6s": {"electrons_per_atom": 1.7, "centre_eV": -11.22, "lower_mark_eV": -12.7, "upper_mark_eV": -2.0}, "Bi 6p": {"electrons_per_atom": 2.9, "centre_eV": -4.64, "lower_mark_eV": -6.3, "upper_mark_eV": -1.4}}, "states_at_the_fermi_level_per_eV_per_atom": 0.61, "mean_states_per_eV_per_atom_in_ranges_from_the_fermi_level": {"−1.5 to 0 eV": 1.11, "−0.3 to 0 eV": 0.81, "0 to 0.3 eV": 0.38, "0 to 1.5 eV": 0.31}, "shares_at_the_fermi_level_percent": {"Pd 4d": 76, "Al 3p": 5, "Bi 6p": 3, "the rest": 16}, "states_at_the_fermi_level_per_eV_per_atom_of_its_element": {"Pd 4d": 0.61, "Al 3p": 0.17, "Bi 6s": 0.026, "Bi 6p": 0.27}}, "structure": {"cell": {"a": 3.947, "c": 15.589}, "sites": [["Pd", "1a", 0, 0, 0], ["Pd", "1b", 0, 0, 0.5], ["Pd", "2g", 0, 0, 0.2422], ["Pd", "4i", 0, 0.5, 0.1206], ["Pd", "4i", 0, 0.5, 0.3618], ["Al", "1c", 0.5, 0.5, 0], ["Al", "2h", 0.5, 0.5, 0.2385], ["Bi", "1d", 0.5, 0.5, 0.5]], "relaxed_in": "r²SCAN", "starting_structure": "a guess, made by putting other elements into a known structure and scaling its cell"}, "ground_state": {"method": "r²SCAN", "program": "our DFT code", "energy_above_hull_meV_per_atom": 34, "magnetic_order": "none"}, "notes_on_the_results": {"notes": ["Within 1.5 eV of the Fermi level the density of states, per eV and atom and averaged over about 0.1 eV, is highest (1.93) at the lower end of that range. Within 1.5 eV of the Fermi level it is lowest (0.19) at +0.60 eV."]}, "run_times": {"this_property": ["Our DFT code, r²SCAN single point with density of states (16 atoms, 243 k-points, 1,445-point k-mesh for the density of states): 47 s on 16 vCPUs (Intel Xeon)."]}}